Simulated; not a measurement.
{"material": "P4/mmm PdHg(111) on P4/nmm SnO(001)", "family": "metals on semiconductors and insulators", "design": {"substrate": "SnO", "film": "PdHg", "fit": 1}, "method": "One abrupt interface between two stoichiometric slabs in vacuum, at 0 K, with the film strained to the substrate. Indices are on the axes of each space group's standard setting. Each crystal was relaxed beforehand in r²SCAN+rVV10 in VASP. The learned potential PET-MAD ranked its faces and endings, and with D3 chose the arrangement, and but for magnetic metals and some other magnets set the film's thinning and inner displacements and each slab's far face, which DFT holds as they are. r²SCAN+rVV10 in our DFT code (PAW, 480 eV, dipole correction) relaxed up to 6 Å on each side of the interface, and the same atoms of each slab alone, for up to three pairs of endings. The values are those of the pair with the highest work of separation less the cost of its two cuts, which is the potential's less what the bare slabs gain in DFT. Band edges are those of the unstrained bulk crystals in HSE06, plus any spin–orbit shift from r²SCAN in VASP, lined up by the atoms' potentials in each slab's middle, and followed to the interface along any field there.", "check_against_measurements": {"summary": "The barriers were compared with published measurements on 249 pairs, whatever face was measured and with a pair's two barriers related by its measured gap, and were 0.45 eV off for electrons and 0.53 for holes (root mean square), with the largest misses on wide gaps. Their differences between two substrates under one metal beat predicting none, though for electrons only narrowly without the gaps of over 5 eV, but those between two metals on one substrate didn't: they were 0.44 eV off against 0.38, though 70% of those measured at 0.2 eV or more had the right sign. The works were compared with those of 62 pairs, mostly from liquid drops on ceramics or glass and then raised by 28% (the median by which the solid metals' calculated surface energies exceed their liquids' measured surface tensions), and were 0.76 J/m² too high on average, most of all on nitrides, SiC and diamond, and their differences were worse than predicting none (1.04 against 0.54 J/m²). The dipole is unchecked. Where two metals' barriers were calculated to differ by 0.65 eV or more, the measured difference was typically a third of that, so a ranking of metals is the calculation's, and may not hold in real contacts. The 25 electron barriers that were calculated at 0.6 eV or less, with 1.5 eV or more for holes, were 0.5 eV too low on average. About a fifth of the library was added after this comparison: most of its magnets, ordered alloys and semimetals, every crystal of over 24 atoms, and those with Pr, Nd or a noble gas. Eleven electron barriers with those metals, seven of them Cr's, were then 0.77 eV off, or 0.43 without Cr on BN, which was 2.2 eV too low. Three more were stopped unfinished.", "properties": {"electron barrier": {"bar": "missed, with an error in a change of substrate of 0.63 eV, against a bar of 0.40 and 1.31 for predicting no change", "least_change_taken_as_resolved": "0.65 eV"}, "hole barrier": {"bar": "missed, with an error in a change of substrate of 0.80 eV, against a bar of 0.40 and 1.71 for predicting no change", "least_change_taken_as_resolved": "0.8 eV"}}, "failed": {"a barrier's change between two metals on one substrate": "an error of 0.44 eV, against a bar of 0.40 and 0.38 for predicting no change", "work of separation": "an error in a change of 1.04 J/m², against a bar of 0.45 and 0.54 for predicting no change"}}, "known_limit": "Against measurements of liquid metals on crystals with a gap, this method's works of separation did worse than predicting no change. They are those of ideal, clean faces, and can be many times the measured ones, above all on diamond, SiC and nitrides.", "warnings": ["Nothing tests how far the two crystals would react in time, or whether this interface could be grown. Other faces, endings or oxygen contents can give very different values."], "caution": "Some of these results are doubtful; see the notes after them.", "substrate": {"formula": "SnO", "space_group": "P4/nmm", "lattice_lengths_A": [3.797, 3.797, 4.771], "face": "(001)", "cells_in_the_ending": 1, "outer_planes_before_relaxing": "Sn, O₂ at 1.2 Å, Sn at 2.3 Å", "on_the_relaxed_bare_face": "each element's outermost atom lies at a depth of 0.0 Å for Sn and 1.2 Å for O", "hse06_gap_eV": 0.24, "r2scan_rvv10_gap_without_spin_orbit_coupling_eV": -0.01, "spin_orbit_coupling_included": true, "bare_ionisation_energy_eV": 4.37, "bare_electron_affinity_eV": 4.12}, "film": {"formula": "PdHg", "space_group": "P4/mmm", "lattice_lengths_A": [3.03, 3.03, 3.791], "face": "(111)", "cells_in_the_ending": 1, "outer_planes_before_relaxing": "Pd, Hg at 0.9 Å, Pd at 1.9 Å, Hg at 2.8 Å", "on_the_relaxed_bare_face": "each element's outermost atom lies at a depth of 0.0 Å for Pd and 0.4 Å for Hg", "note": "The lattice lengths are the unstrained crystal's, and the bare levels the strained film's.", "bare_work_function_eV": 4.66}, "fit": "4 cells of PdHg(111) on 5 of SnO(001), with [11-2] along [120], in 72.1 Å² and 156 atoms; the film is strained by −0.9% and −2.5% in the plane and +2.2% along its normal", "values": {"electron_barrier_eV": -0.23, "hole_barrier_eV": 0.47, "work_of_separation_J_per_m2": 1.29, "shortest_distance_across_A": 2.51, "interface_dipole_eV": 0.77}, "standard_errors": {"electron_barrier_eV": 0.23, "hole_barrier_eV": 0.23, "interface_dipole_eV": 0.23}, "definitions": {"electron_barrier_eV": "The substrate's conduction edge less the Fermi level.", "hole_barrier_eV": "The Fermi level less the substrate's valence edge.", "work_of_separation_J_per_m2": "The energy to part the interface into two relaxed slabs, with the film still strained.", "shortest_distance_across_A": "The shortest distance between an atom of the substrate and one of the film.", "interface_dipole_eV": "How far joining raises the film's levels against the substrate's, from where a common vacuum level puts them.", "standard_errors": "Rough allowances for tied endings, a field in a slab, charge in r²SCAN's bands or a semimetal's gap on the k-mesh. They aren't statistical, and leave out the method's own error."}, "search": ["the learned potential PET-MAD, with D3's dispersion, relaxed 32 placings of 2 pairs of endings, and has a work of separation of 1.28 J/m² for this one", "SnO ends, before relaxing and in one cell of its face, in Sn, O₂ at 1.2 Å, Sn at 2.3 Å", "PdHg ends, before relaxing and in one cell of its face, in Pd, Hg at 0.9 Å, Pd at 1.9 Å, Hg at 2.8 Å", "PdHg's (111) is (201) on the fcc-like axes that are often used for it"], "other_endings": ["in the same DFT with PdHg ending in Hg, Pd at 0.9 Å, Hg at 1.9 Å, Pd at 2.8 Å, which ranks 0.57 J/m² behind: electron barrier −0.24 eV, hole barrier 0.48 eV, dipole +0.49 eV and work of separation 0.73 J/m², with a bare work function of 4.37 eV for PdHg and Pd–Sn nearest across (its joined cell's furthest atom, of Pd, moved 0.90 Å; less sure, for charge in r²SCAN's own bands and a negative barrier)"], "bonding": "shortest distance across 2.51 Å (Pd–Sn, the film's atom first); contacts within 1.17 times their covalent radii and 0.7 Å of both atoms' shortest: Pd–Sn 8.3 per nm² at 2.51–3.14 Å", "structure": {"cell_A": [[3.797, 7.594, 0.0], [-7.594, 3.797, 0.0], [0.0, 0.0, 50.4]], "symbols": "Sn O O Sn Sn O O Sn Sn O O Sn Sn O O Sn Sn O O Sn Sn O O Sn Sn O O Sn Sn O O Sn Sn O O Sn Sn O O Sn Sn O O Sn Sn O O Sn Sn O O Sn Sn O O Sn Sn O O Sn Sn O O Sn Sn O O Sn Sn O O Sn Sn O O Sn Sn O O Sn Sn O O Sn Sn O O Sn Sn O O Sn Sn O O Sn Sn O O Sn Hg Pd Hg Pd Hg Pd Hg Pd Hg Pd Hg Pd Hg Pd Hg Pd Hg Pd Hg Pd Hg Pd Hg Pd Hg Pd Hg Pd Hg Pd Hg Pd Hg Pd Hg Pd Hg Pd Hg Pd Hg Pd Hg Pd Hg Pd Hg Pd Hg Pd Hg Pd Hg Pd Hg Pd", "substrate_atoms": 100, "positions_from_the_learned_potential_A": [[-3.8, 5.7, 7.09], [-3.8, 3.8, 8.25], [-1.9, 5.7, 8.25], [-1.9, 3.8, 9.4], [-3.8, 5.7, 12.0], [-3.8, 3.8, 13.15], [-1.9, 5.7, 13.15], [-1.9, 3.8, 14.3], [-3.8, 5.7, 16.77], [-3.8, 3.8, 17.92], [-1.9, 5.7, 17.92], [-1.9, 3.8, 19.07], [-3.8, 5.7, 21.54], [-3.8, 3.8, 22.69], [-1.9, 5.7, 22.69], [-1.9, 3.8, 23.84], [-3.77, 5.74, 26.52], [-3.77, 3.82, 27.66], [-1.9, 5.69, 27.78], [-1.92, 3.77, 28.78], [-3.8, 9.5, 7.09], [-3.8, 7.6, 8.25], [-1.9, 9.5, 8.25], [-1.9, 7.6, 9.4], [-3.8, 9.49, 12.0], [-3.8, 7.59, 13.15], [-1.9, 9.49, 13.15], [-1.9, 7.59, 14.3], [-3.8, 9.49, 16.77], [-3.8, 7.59, 17.92], [-1.9, 9.49, 17.92], [-1.9, 7.59, 19.07], [-3.8, 9.49, 21.54], [-3.8, 7.59, 22.69], [-1.9, 9.49, 22.69], [-1.9, 7.59, 23.84], [-3.78, 9.49, 26.53], [-3.76, 7.62, 27.73], [-1.86, 9.55, 27.73], [-1.88, 7.62, 28.78], [-0.0, 1.9, 7.09], [-0.01, 0.0, 8.25], [-5.7, 5.7, 8.25], [-5.7, 3.8, 9.4], [-0.0, 1.9, 12.0], [0.0, 0.0, 13.15], [-5.7, 5.7, 13.15], [-5.7, 3.8, 14.3], [-0.0, 1.9, 16.77], [0.0, 0.0, 17.92], [-5.7, 5.7, 17.92], [-5.7, 3.8, 19.07], [-0.0, 1.9, 21.54], [0.0, 0.0, 22.69], [-5.7, 5.7, 22.69], [-5.7, 3.8, 23.84], [-0.0, 1.91, 26.54], [3.79, 7.59, 27.72], [-5.67, 5.72, 27.58], [-5.66, 3.88, 28.78], [-0.0, 5.7, 7.09], [-0.01, 3.8, 8.25], [1.89, 5.7, 8.25], [1.89, 3.8, 9.4], [-0.0, 5.7, 12.0], [-0.0, 3.8, 13.15], [1.9, 5.7, 13.15], [1.9, 3.8, 14.3], [-0.0, 5.7, 16.77], [-0.0, 3.8, 17.92], [1.9, 5.7, 17.92], [1.9, 3.8, 19.07], [-0.0, 5.7, 21.54], [-0.0, 3.8, 22.69], [1.9, 5.7, 22.69], [1.9, 3.8, 23.84], [-0.02, 5.64, 26.54], [-0.04, 3.77, 27.77], [1.89, 5.67, 27.59], [-5.67, 7.6, 28.96], [-3.8, 1.9, 7.09], [-0.01, 7.6, 8.25], [-1.9, 1.9, 8.25], [1.89, 7.6, 9.4], [-0.0, 9.49, 12.0], [-0.0, 7.59, 13.15], [-1.9, 1.9, 13.15], [1.9, 7.59, 14.3], [-0.0, 9.49, 16.77], [-0.0, 7.59, 17.92], [-1.9, 1.9, 17.92], [1.9, 7.59, 19.07], [-0.0, 9.49, 21.54], [-0.0, 7.59, 22.69], [-1.9, 1.9, 22.69], [1.9, 7.59, 23.84], [0.0, 9.48, 26.53], [-0.03, 7.57, 27.68], [-1.94, 1.84, 27.74], [1.89, 7.51, 28.78], [-2.59, 7.29, 43.31], [-1.35, 5.04, 42.2], [-3.95, 4.58, 41.39], [-2.74, 6.99, 40.37], [-1.56, 4.62, 39.41], [-4.15, 4.17, 38.48], [-2.96, 6.56, 37.55], [-1.78, 4.17, 36.59], [-0.58, 6.55, 35.64], [-3.2, 6.12, 34.7], [-2.01, 3.77, 33.85], [-0.8, 6.11, 32.83], [-3.39, 5.74, 31.63], [1.67, 6.06, 30.93], [-6.39, 4.44, 43.31], [-1.35, 9.79, 42.2], [-3.95, 9.33, 41.39], [-6.54, 4.14, 40.37], [-1.56, 9.37, 39.41], [-4.15, 8.91, 38.48], [-6.76, 3.71, 37.55], [-1.78, 8.92, 36.59], [-4.4, 3.71, 35.63], [-3.2, 10.87, 34.69], [-1.98, 8.52, 33.84], [-4.61, 3.23, 32.78], [-3.38, 10.51, 31.64], [-2.22, 3.35, 31.23], [1.21, 5.39, 43.31], [-5.14, 6.94, 42.2], [-0.15, 2.68, 41.39], [1.06, 5.09, 40.37], [-5.35, 6.52, 39.41], [-0.36, 2.27, 38.48], [0.84, 4.66, 37.55], [-5.58, 6.07, 36.59], [-4.39, 8.47, 35.64], [0.63, 4.2, 34.71], [-5.76, 5.65, 33.72], [-4.59, 8.05, 32.79], [0.38, 3.82, 31.77], [-2.17, 8.09, 31.23], [-2.59, 2.54, 43.31], [2.45, 7.89, 42.2], [-0.15, 7.43, 41.39], [-2.74, 2.24, 40.37], [2.24, 7.47, 39.41], [-0.36, 7.01, 38.48], [-2.96, 1.81, 37.55], [2.02, 7.02, 36.59], [-0.58, 1.81, 35.65], [0.62, 8.93, 34.68], [1.82, 6.61, 33.71], [-0.78, 1.4, 32.83], [0.47, 8.51, 31.62], [-5.98, 5.29, 30.94]], "relaxed_positions_A": [[-3.8, 5.7, 7.09], [-3.8, 3.8, 8.25], [-1.9, 5.7, 8.25], [-1.9, 3.8, 9.4], [-3.8, 5.7, 12.0], [-3.8, 3.8, 13.15], [-1.9, 5.7, 13.15], [-1.9, 3.8, 14.3], [-3.8, 5.7, 16.77], [-3.8, 3.8, 17.92], [-1.9, 5.7, 17.92], [-1.9, 3.8, 19.07], [-3.8, 5.7, 21.54], [-3.8, 3.8, 22.69], [-1.9, 5.7, 22.69], [-1.9, 3.8, 23.84], [-3.8, 5.74, 26.42], [-3.8, 3.82, 27.55], [-1.94, 5.69, 27.68], [-1.95, 3.76, 28.71], [-3.8, 9.5, 7.09], [-3.8, 7.6, 8.25], [-1.9, 9.5, 8.25], [-1.9, 7.6, 9.4], [-3.8, 9.49, 12.0], [-3.8, 7.59, 13.15], [-1.9, 9.49, 13.15], [-1.9, 7.59, 14.3], [-3.8, 9.49, 16.77], [-3.8, 7.59, 17.92], [-1.9, 9.49, 17.92], [-1.9, 7.59, 19.07], [-3.8, 9.49, 21.54], [-3.8, 7.59, 22.69], [-1.9, 9.49, 22.69], [-1.9, 7.59, 23.84], [-3.81, 9.49, 26.42], [-3.79, 7.62, 27.6], [-1.89, 9.56, 27.62], [-1.93, 7.63, 28.71], [-0.0, 1.9, 7.09], [-0.01, 0.0, 8.25], [-5.7, 5.7, 8.25], [-5.7, 3.8, 9.4], [0.0, 1.9, 12.0], [0.0, 0.0, 13.15], [-5.7, 5.7, 13.15], [-5.7, 3.8, 14.3], [0.0, 1.9, 16.77], [0.0, 0.0, 17.92], [-5.7, 5.7, 17.92], [-5.7, 3.8, 19.07], [0.0, 1.9, 21.54], [0.0, 0.0, 22.69], [-5.7, 5.7, 22.69], [-5.7, 3.8, 23.84], [-0.04, 1.91, 26.43], [3.77, 7.59, 27.59], [-5.71, 5.72, 27.46], [-5.71, 3.89, 28.69], [-0.0, 5.7, 7.09], [-0.01, 3.8, 8.25], [1.89, 5.7, 8.25], [1.89, 3.8, 9.4], [0.0, 5.7, 12.0], [0.0, 3.8, 13.15], [1.9, 5.7, 13.15], [1.9, 3.8, 14.3], [0.0, 5.7, 16.77], [0.0, 3.8, 17.92], [1.9, 5.7, 17.92], [1.9, 3.8, 19.07], [0.0, 5.7, 21.54], [0.0, 3.8, 22.69], [1.9, 5.7, 22.69], [1.9, 3.8, 23.84], [-0.06, 5.66, 26.44], [-0.08, 3.77, 27.64], [1.86, 5.69, 27.45], [-5.72, 7.61, 28.87], [-3.8, 1.9, 7.09], [-0.01, 7.6, 8.25], [-1.9, 1.9, 8.25], [1.89, 7.6, 9.4], [0.0, 9.49, 12.0], [0.0, 7.59, 13.15], [-1.9, 1.9, 13.15], [1.9, 7.59, 14.3], [0.0, 9.49, 16.77], [0.0, 7.59, 17.92], [-1.9, 1.9, 17.92], [1.9, 7.59, 19.07], [0.0, 9.49, 21.54], [0.0, 7.59, 22.69], [-1.9, 1.9, 22.69], [1.9, 7.59, 23.84], [-0.03, 9.49, 26.44], [-0.07, 7.57, 27.58], [-1.96, 1.83, 27.62], [1.86, 7.5, 28.7], [-2.52, 7.34, 43.26], [-1.28, 5.09, 42.14], [-3.88, 4.63, 41.34], [-2.67, 7.04, 40.31], [-1.49, 4.67, 39.36], [-4.09, 4.21, 38.43], [-2.89, 6.61, 37.49], [-1.71, 4.22, 36.54], [-0.52, 6.59, 35.57], [-3.15, 6.14, 34.63], [-1.95, 3.79, 33.79], [-0.74, 6.1, 32.76], [-3.38, 5.68, 31.64], [1.7, 6.04, 30.86], [-6.32, 4.49, 43.26], [-1.28, 9.83, 42.14], [-3.88, 9.38, 41.34], [-6.47, 4.19, 40.31], [-1.49, 9.41, 39.36], [-4.09, 8.96, 38.43], [-6.69, 3.76, 37.49], [-1.71, 8.97, 36.54], [-4.34, 3.74, 35.56], [-3.14, 10.89, 34.64], [-1.94, 8.53, 33.77], [-4.56, 3.23, 32.74], [-3.35, 10.46, 31.63], [-2.18, 3.29, 31.17], [1.27, 5.44, 43.26], [-5.07, 6.99, 42.14], [-0.08, 2.73, 41.34], [1.12, 5.14, 40.31], [-5.28, 6.57, 39.36], [-0.29, 2.32, 38.43], [0.91, 4.71, 37.49], [-5.51, 6.12, 36.54], [-4.32, 8.5, 35.58], [0.69, 4.22, 34.66], [-5.72, 5.65, 33.66], [-4.57, 8.04, 32.74], [0.42, 3.79, 31.73], [-2.18, 8.03, 31.17], [-2.52, 2.59, 43.26], [2.52, 7.93, 42.14], [-0.08, 7.48, 41.34], [-2.67, 2.29, 40.31], [2.31, 7.51, 39.36], [-0.29, 7.06, 38.43], [-2.89, 1.86, 37.49], [2.09, 7.07, 36.54], [-0.51, 1.85, 35.58], [0.69, 8.95, 34.63], [1.87, 6.62, 33.65], [-0.74, 1.39, 32.77], [0.46, 8.48, 31.64], [-5.99, 5.23, 30.9]], "largest_force_eV_per_A": 0.054}, "notes_on_the_results": {"warnings": ["r²SCAN all but closes SnO's gap, so its edges are less sure.", "The Fermi level has reached r²SCAN's own conduction band, whose carriers hold it back, so the barriers are less sure. The edges are read just behind the relaxed atoms.", "A negative barrier's size isn't reliable, since the edges were corrected after the charge had settled, and the k-mesh misses the band's extremum. It means that there is little or no barrier, and that the other is about the gap."]}, "run_times": ["structure search with the learned potential PET-MAD and D3 (156 atoms): 482 s on 16 vCPUs (AMD EPYC).", "r²SCAN+rVV10 potentials and edges of a bulk crystal in our DFT code (4 atoms): 7 s on 16 vCPUs (Intel Xeon).", "HSE06 band edges of a bulk crystal in our DFT code (4 atoms): 8 s on 16 vCPUs (AMD EPYC).", "r²SCAN+rVV10 relaxation of a slab in our DFT code, 5 runs (56 to 156 atoms): 61 to 595 s each on 16 vCPUs (AMD EPYC, Intel Xeon).", "r²SCAN+rVV10 single point of a slab in our DFT code, 2 runs (156 atoms): 255 to 334 s each on 60 vCPUs (AMD EPYC, Intel Xeon).", "r²SCAN+rVV10 single point of a slab in our DFT code, 3 runs (56 to 100 atoms): 91 to 150 s each on 16 vCPUs (AMD EPYC)."]}